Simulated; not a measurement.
{"reaction": "Hf(CH3O)(MeCp)2(CH3) + Si(NH2)4 → Hf(NHSi(NH2)3)(CH3O)(MeCp)(CH3) + MeCpH", "site": "Si(NH2)4 stands for an amino group. The surface is silicon nitride.", "what": "Exchange. It breaks Hf–C and H–N, and makes Hf–N and H–C.", "abbreviations": {"MeCpH": "1-methylcyclopentadiene, C6H8", "MeCp": "methylcyclopentadienyl, C6H7"}, "about": "In area-selective deposition, unwanted growth often starts at a few sites or flaws of the surface that should stay bare. This is one first reaction at such a site, of a precursor, a fragment of one, an inhibitor, a co-reactant or a by-product. The second reactant is a small molecule that stands for one site of a surface, and its other groups only cap the bonds that would go on into the solid. It's free in the gas, so it lacks the solid's stiffness, crowding and neighbouring sites, and a cap that bends round and binds can set a value or a trend. Each molecule is taken as a monomer, though some dimerise, as many of Al's do. The entropies and rates are those of two free molecules, so they don't give a chance of sticking to a surface. The reaction was listed by rule, so the same pair may react faster in another way, and its molecules may never have been made. A complex may be held by a cap, and needn't be the lowest. Formulas show which atoms were joined at the start, and no multiple bonds.", "method": {"program": "PySCF 2.15.1, in Gaussian basis sets with density fitting. Elements beyond Kr have scalar-relativistic core potentials, and lighter ones no relativity.", "search": "The learned potential OrbMol-v2 searched each molecule's shapes, conformers and spins. It sought the path from random guesses with the bonds half made, and by drawing the free molecules together, and followed each saddle down on both sides. Isomers of one complex are taken to interconvert freely.", "structures": "The lowest few forms of each molecule and the lowest path's saddles were relaxed in ωB97X-D3(BJ), in def2-TZVP with def2-SVP on C and H. So were that path's intermediates, and the reactants' complex and the deepest one where the potential binds them by over 34 kJ/mol, in one whole spin. That functional also gave the harmonic vibrations (by finite differences), the dipoles, the Mayer bond orders and the Hirshfeld charges, whose free atoms are spherical, spin-restricted Hartree–Fock ones.", "energies": "Single points on those structures in def2-TZVPD, with no counterpoise correction. ωB97M-V is the main method, and each molecule has the spin that is lowest in it. Open shells are unrestricted, and so is a singlet saddle, pair's complex or molecule with a partly filled d shell, where ωB97X-D3(BJ) finds that lower. Those states were tested for stability only in that functional, from which the others start. The d⁰ molecules of Cr, Ru and Os were tested too, unless a doubt says otherwise, but are taken as open shells only where all four functionals prefer that by 8 kJ/mol or more, since exact exchange favours it. Other singlet molecules are restricted and untested. r²SCAN has no exact exchange, and usually puts barriers too low. Spin–orbit coupling is left out, but for the levels of free O, OH and halogen atoms, which are from separate first-order PBE0 runs in our DFT code.", "thermal_terms": "Ideal gases at 1 bar, of rigid rotors with unscaled harmonic vibrations, each in one conformer. The entropy of modes under about 100 cm⁻¹ is damped by Grimme's formula. All the methods share these terms.", "rates": "Transition-state theory from the free reactants over each saddle, with Eckart's tunnelling. That is in series with their meeting, as hard spheres 5 Å across, and with the products' parting, by detailed balance with such a meeting (or for a single product, with its falling apart at kT/h). They're forward rates, in the limit of high pressure, with any complex in a steady state. An error of 10 kJ/mol changes one eightfold at 300 °C. The shared entropies' error can be tenfold too, and isn't in the spread."}, "known_errors": ["Against measurements on small molecules, ωB97M-V missed three of our five marks. Its reaction enthalpies are off by 7 kJ/mol on average (8%) in 27 cases with no transition metal, which passed, and by 20 (24%) in 14 with one, which missed. Its 16 rates of abstraction are off threefold on average, which passed. Its 12 other rates are off twentyfold, and their changes between like cases by 106%, which missed. The worst are its only two of transition metals: Ti(NMe2)4 with NH3 is ten million times too slow, for no known reason, and Fe(CO)4 with H2, which changes spin, 20,000 times too fast. Its 20 activation energies are off by 7 kJ/mol (42%), which missed. In that order CCSD(T), which lacks that Ti case, is off by 6%, 16%, elevenfold, eightfold and 21%. Four more cases have no calculated rate. Nearly all the rates are of silanes and germanes, and none is of Mo, W, Ru, Rh or Ir, nor of an exchange between centres, a silylation, an addition to an oxo or a transfer of O.", "In 47 random cases with a rate, most of them small, a separate search from other random starts gave one over ten times higher in 1 (2%), by 300,000 times, and over ten times lower in 2.", "DFT refines only the potential's lowest saddle for a stage, unless that fails. ", "No site's model was checked against a measurement on a surface. So a small difference between two sites may be chance."], "molecules": {"Hf(CH3O)(MeCp)2(CH3)": {"spin": "singlet", "reacting_bonds": ["Hf–C 2.50 Å, order 0.37; summed over that group's 5 donor atoms, 1.63"], "charges_e": ["Hf +0.56"], "dipole_D": 1.67, "symmetry_number": 1}, "Si(NH2)4": {"spin": "singlet", "reacting_bonds": ["H–N 1.01 Å, order 0.95"], "dipole_D": 0.01, "symmetry_number": 4}, "Hf(NHSi(NH2)3)(CH3O)(MeCp)(CH3)": {"spin": "singlet", "reacting_bonds": ["Hf–N 2.11 Å, order 0.91"], "charges_e": ["Hf +0.62"], "dipole_D": 1.97, "symmetry_number": 1}, "MeCpH": {"spin": "singlet", "reacting_bonds": ["H–C 1.11 Å, order 0.92"], "dipole_D": 0.74, "symmetry_number": 1}}, "reaction_enthalpy_at_298_K_kJ_mol": {"ωB97M-V": 35.4, "PW6B95-D3(BJ)": 39.8, "PBE0-D3(BJ)": 33.4, "r²SCAN-D4": 31.3, "range": "8.5 kJ/mol, 24% of their mean size", "signs": "agree"}, "of_which_zero_point_kJ_mol": -2.5, "reaction_entropy_at_298_K_J_mol_K": 17.5, "ωB97M-V_reaction_free_energy_at_1_bar_kJ_mol": {"100 °C": 29.3, "200 °C": 28.3, "300 °C": 27.5, "400 °C": 26.9}, "paths": [{"whole_spin": "singlet", "tries": 224, "path": "The lowest found. A lower one may exist.", "stages": [{"saddle_between": "the reactants' complex and the products' complex, by descents on the potential, whose saddle is like this one", "imaginary_mode_cm-1": "1483i", "enthalpy_over_the_free_reactants_at_298_K_kJ_mol": {"ωB97M-V": 88.0, "PW6B95-D3(BJ)": 81.8, "PBE0-D3(BJ)": 70.6, "r²SCAN-D4": 67.7, "range": "20.3 kJ/mol, 26% of their mean size", "signs": "agree"}, "of_which_zero_point_kJ_mol": -6.3, "entropy_at_298_K_J_mol_K": -202.0, "parting": ["Hf–C 3.31 Å, order 0.16; summed over that group's 5 donor atoms, 0.34", "H–N 1.35 Å, order 0.35"], "forming": ["Hf–N 2.25 Å, order 0.62", "H–C 1.41 Å, order 0.52"], "other_bonds_between_the_two": ["Hf–N 2.42 Å, order 0.40"], "charge_on_the_first_reactants_atoms_e": -0.16, "structure_Å": "Hf 0.00 0.00 0.00; C -2.20 0.21 -0.60; H -2.21 0.46 -1.67; H -2.74 1.02 -0.09; H -2.81 -0.71 -0.50; C -1.15 -3.33 0.17; H -2.02 -2.75 0.52; H -0.66 -3.78 1.05; H -1.53 -4.15 -0.46; C -0.19 -2.46 -0.60; C 1.17 -2.21 -0.28; H 1.69 -2.62 0.59; C 1.72 -1.34 -1.25; H 2.74 -0.96 -1.27; C 0.70 -1.05 -2.19; H 0.79 -0.39 -3.05; C -0.47 -1.74 -1.79; H -1.43 -1.72 -2.30; C 3.70 -1.84 2.00; H 4.63 -1.89 2.59; H 3.97 -2.03 0.95; H 3.06 -2.67 2.35; C 3.04 -0.50 2.18; C 3.00 0.55 1.28; H 3.44 0.56 0.28; C 2.39 1.69 1.92; H 2.25 2.67 1.46; C 2.03 1.32 3.20; H 1.54 1.96 3.94; C 2.31 -0.10 3.36; H 2.39 -0.61 4.32; C 1.70 2.22 -1.61; H 2.51 2.65 -1.00; H 1.25 3.04 -2.21; H 2.16 1.51 -2.32; O 0.73 1.62 -0.81; N -2.90 -0.02 2.58; H -3.33 -0.09 1.66; H -3.39 -0.57 3.27; Si -1.24 0.28 2.77; N -1.02 0.47 4.45; H -0.09 0.42 4.85; H -1.65 1.03 5.00; N -0.05 -0.79 2.11; H 1.10 -0.50 2.75; H -0.14 -1.77 2.30; N -0.83 1.57 1.64; H -1.55 2.20 1.31; H 0.00 2.10 1.89"}], "lowest_complexes_found": [{"what": "the products' complex", "enthalpy_over_the_free_reactants_at_298_K_kJ_mol": {"ωB97M-V": 6.6, "PW6B95-D3(BJ)": 11.0, "PBE0-D3(BJ)": 3.8, "r²SCAN-D4": 4.1, "range": "7.2 kJ/mol, of values near zero", "signs": "agree"}, "entropy_at_298_K_J_mol_K": -156.6, "parting": ["Hf–C 4.15 Å, order 0.03", "H–N 2.66 Å, order 0.00"], "forming": ["Hf–N 2.11 Å, order 0.89", "H–C 1.11 Å, order 0.88"], "other_bonds_between_the_two": ["Hf–N 2.40 Å, order 0.40"], "charge_on_the_first_reactants_atoms_e": 0.03}]}], "rates": {"°C": [100, 200, 300, 400], "log10_rate_constant_cm3_per_molecule_and_s": {"ωB97M-V": [-28.6, -26.2, -24.6, -23.4], "PW6B95-D3(BJ)": [-27.8, -25.6, -24.0, -22.9], "PBE0-D3(BJ)": [-26.2, -24.3, -23.0, -22.0], "r²SCAN-D4": [-25.8, -24.0, -22.8, -21.8], "range": [2.8, 2.2, 1.8, 1.6]}, "ωB97M-V_log10_chance_per_collision": [-19.1, -16.7, -15.1, -13.9], "ωB97M-V_limited_at_300_°C_by": "a saddle", "ωB97M-V_tunnelling_factor_at_the_highest_saddle": [5.3, 2.6, 1.9, 1.6]}, "doubts": ["Some of these results are doubtful; see the notes after them."], "notes_on_the_results": {"doubts": ["In the product the new group has bent back and binds the metal again (Hf–N 2.41 Å, order 0.36), which lowers its enthalpy and entropy. A surface may not allow that, unless it's by a neighbouring group of the site itself.", "The highest saddle is also held by another of the model's groups (Hf–N 2.42 Å, order 0.40). Unless that is a neighbouring group of the site itself, a surface may not offer it, so the saddle may lie too low."]}, "run_times": ["search over shapes, conformers and spins, with the learned potential OrbMol-v2, 2 runs (35 to 36 atoms): 297 to 373 s each on 16 vCPUs (AMD EPYC).", "ωB97X-D3(BJ) relaxations and vibrations, and single points in four functionals, in PySCF (36 atoms): 8,254 s on 16 vCPUs (AMD EPYC).", "search over shapes, conformers and spins, with the learned potential OrbMol-v2, 2 runs (13 to 14 atoms): 27 to 44 s each on 4 vCPUs (AMD EPYC).", "ωB97X-D3(BJ) relaxations and vibrations, and single points in four functionals, in PySCF (13 atoms): 249 s on 8 vCPUs (AMD EPYC).", "ωB97X-D3(BJ) relaxations and vibrations, and single points in four functionals, in PySCF (35 atoms): 4,412 s on 32 vCPUs (AMD EPYC).", "ωB97X-D3(BJ) relaxations and vibrations, and single points in four functionals, in PySCF (14 atoms): 354 s on 4 vCPUs (AMD EPYC).", "search for a reaction's path, with the learned potential OrbMol-v2 (49 atoms): 4,244 s on 16 vCPUs (AMD EPYC).", "ωB97X-D3(BJ) saddle search and vibrations, and single points in four functionals, in PySCF (49 atoms): 15,457 s on 32 vCPUs (AMD EPYC).", "ωB97X-D3(BJ) relaxation of a complex, its vibrations, and single points in four functionals, in PySCF (49 atoms): 21,431 s on 32 vCPUs (AMD EPYC).", "search for a reaction's path, with the learned potential OrbMol-v2 (49 atoms): 6,624 s on 32 vCPUs (AMD EPYC)."]}